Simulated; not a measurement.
{"series": "Diffusion of F along grain boundaries of Al (fcc)", "what_changes": "the boundary", "about": "These values are gathered from the members' own records, and the series may have further members that aren't given here. A pair of members is compared in the methods that have both. The methods disagree on it if two put it in opposite orders, each by more than any stated margin, and it's otherwise too close to tell if one is within that margin. Signs are counted likewise. A percentage is null where the mean size is within the margin. Agreement between methods doesn't show that they're right.", "quantities": [{"quantity": "activation energy in the easiest direction, in eV", "methods_and_checks": ["r²SCAN forms and saddles in the DFT code, from a learned potential's search, with the other methods as single points on those structures, scaled to their own lattices. They're at 0 K, with one defect in a small periodic cell. Each activation energy counts from the lowest state in its own cell, so a boundary that binds the mover can have a higher one than the crystal and still carry more. H, B, C, N and O were made to travel only as interstitials. This sort missed its lab check, of activation energies in metals. Differences between guests in one metal were off by 0.41 eV, or 148% of their measured size. Differences between metals' self-diffusion were off by 0.50 eV, or 54% of their measured size. Most guests' measurements are of the triple product, which includes segregation, and were compared with the route's top over the guest in the perfect crystal. The median of three of our higher-energy boundaries stood for a polycrystal. Each was taken in its easiest direction, though a real polycrystal needs the harder ones too."], "members": [{"member": "Σ3 (111)[1-10] symmetric tilt boundary", "r²SCAN": 0.84, "PBEsol": 0.59, "RPBE": 0.69}, {"member": "Σ11 (113)[1-10] symmetric tilt boundary", "r²SCAN": 0.94, "PBEsol": 0.68, "RPBE": 0.8}, {"member": "Σ3 (112)[1-10] symmetric tilt boundary", "r²SCAN": 0.24, "PBEsol": 0.18, "RPBE": 0.23}, {"member": "Σ9 (221)[1-10] symmetric tilt boundary", "r²SCAN": 0.4, "PBEsol": 0.3, "RPBE": 0.32}, {"member": "Σ19 (331)[1-10] symmetric tilt boundary", "r²SCAN": 0.35, "PBEsol": 0.3, "RPBE": 0.31}, {"member": "Σ5 (310)[001] symmetric tilt boundary", "r²SCAN": 0.49, "PBEsol": 0.4, "RPBE": 0.4}, {"member": "Σ5 (210)[001] symmetric tilt boundary", "r²SCAN": 0.44, "PBEsol": 0.3, "RPBE": 0.31}], "agreement": {"margin": 0.05, "all methods": {"on_each_member's_sign": {"agree": 7, "disagree": 0}, "on_each_pair's_order": {"agree": 17, "disagree": 0, "too_close_to_tell": 4}}, "PBEsol against r²SCAN": {"on_each_member's_sign": {"agree": 7, "disagree": 0}, "on_each_pair's_order": {"agree": 17, "disagree": 0, "too_close_to_tell": 4}, "mean_difference": -0.136, "mean_absolute_difference_as_percent_of_the_mean_size": 25.7, "mean_absolute_difference_in_changes_between_members_as_percent_of_their_mean_size": 33.4}, "RPBE against r²SCAN": {"on_each_member's_sign": {"agree": 7, "disagree": 0}, "on_each_pair's_order": {"agree": 17, "disagree": 0, "too_close_to_tell": 4}, "mean_difference": -0.0914, "mean_absolute_difference_as_percent_of_the_mean_size": 17.3, "mean_absolute_difference_in_changes_between_members_as_percent_of_their_mean_size": 21.1}}}, {"quantity": "segregation energy of the lowest state, in eV (negative where it's bound)", "methods_and_checks": ["r²SCAN forms and saddles in the DFT code, from a learned potential's search, with the other methods as single points on those structures, scaled to their own lattices. They're at 0 K, with one defect in a small periodic cell. Each activation energy counts from the lowest state in its own cell, so a boundary that binds the mover can have a higher one than the crystal and still carry more. H, B, C, N and O were made to travel only as interstitials. This sort missed its lab check, of activation energies in metals. Differences between guests in one metal were off by 0.41 eV, or 148% of their measured size. Differences between metals' self-diffusion were off by 0.50 eV, or 54% of their measured size. Most guests' measurements are of the triple product, which includes segregation, and were compared with the route's top over the guest in the perfect crystal. The median of three of our higher-energy boundaries stood for a polycrystal. Each was taken in its easiest direction, though a real polycrystal needs the harder ones too."], "members": [{"member": "Σ3 (111)[1-10] symmetric tilt boundary", "r²SCAN": -0.06, "PBEsol": -0.06, "RPBE": -0.07}, {"member": "Σ11 (113)[1-10] symmetric tilt boundary", "r²SCAN": -0.56, "PBEsol": -0.46, "RPBE": -0.47}, {"member": "Σ3 (112)[1-10] symmetric tilt boundary", "r²SCAN": -0.55, "PBEsol": -0.49, "RPBE": -0.47}, {"member": "Σ9 (221)[1-10] symmetric tilt boundary", "r²SCAN": -0.66, "PBEsol": -0.59, "RPBE": -0.52}, {"member": "Σ19 (331)[1-10] symmetric tilt boundary", "r²SCAN": -0.69, "PBEsol": -0.65, "RPBE": -0.59}, {"member": "Σ5 (310)[001] symmetric tilt boundary", "r²SCAN": -0.73, "PBEsol": -0.56, "RPBE": -0.58}, {"member": "Σ5 (210)[001] symmetric tilt boundary", "r²SCAN": -0.78, "PBEsol": -0.65, "RPBE": -0.63}], "agreement": {"margin": 0.05, "all methods": {"on_each_member's_sign": {"agree": 7, "disagree": 0}, "on_each_pair's_order": {"agree": 13, "disagree": 0, "too_close_to_tell": 8}}, "PBEsol against r²SCAN": {"on_each_member's_sign": {"agree": 7, "disagree": 0}, "on_each_pair's_order": {"agree": 15, "disagree": 0, "too_close_to_tell": 6}, "mean_difference": 0.0814, "mean_absolute_difference_as_percent_of_the_mean_size": 14.1, "mean_absolute_difference_in_changes_between_members_as_percent_of_their_mean_size": 27.5}, "RPBE against r²SCAN": {"on_each_member's_sign": {"agree": 7, "disagree": 0}, "on_each_pair's_order": {"agree": 14, "disagree": 0, "too_close_to_tell": 7}, "mean_difference": 0.1, "mean_absolute_difference_as_percent_of_the_mean_size": 17.9, "mean_absolute_difference_in_changes_between_members_as_percent_of_their_mean_size": 25.3}}}, {"quantity": "activation energy in the easiest direction less the perfect crystal's, in eV", "methods_and_checks": ["r²SCAN forms and saddles in the DFT code, from a learned potential's search, with the other methods as single points on those structures, scaled to their own lattices. They're at 0 K, with one defect in a small periodic cell. Each activation energy counts from the lowest state in its own cell, so a boundary that binds the mover can have a higher one than the crystal and still carry more. H, B, C, N and O were made to travel only as interstitials. This sort missed its lab check, of activation energies in metals. Differences between guests in one metal were off by 0.41 eV, or 148% of their measured size. Differences between metals' self-diffusion were off by 0.50 eV, or 54% of their measured size. Most guests' measurements are of the triple product, which includes segregation, and were compared with the route's top over the guest in the perfect crystal. The median of three of our higher-energy boundaries stood for a polycrystal. Each was taken in its easiest direction, though a real polycrystal needs the harder ones too."], "members": [{"member": "Σ3 (111)[1-10] symmetric tilt boundary", "r²SCAN": -0.02, "PBEsol": -0.04, "RPBE": -0.02}, {"member": "Σ11 (113)[1-10] symmetric tilt boundary", "r²SCAN": 0.08, "PBEsol": 0.05, "RPBE": 0.08}, {"member": "Σ3 (112)[1-10] symmetric tilt boundary", "r²SCAN": -0.63, "PBEsol": -0.46, "RPBE": -0.49}, {"member": "Σ9 (221)[1-10] symmetric tilt boundary", "r²SCAN": -0.46, "PBEsol": -0.33, "RPBE": -0.4}, {"member": "Σ19 (331)[1-10] symmetric tilt boundary", "r²SCAN": -0.52, "PBEsol": -0.34, "RPBE": -0.4}, {"member": "Σ5 (310)[001] symmetric tilt boundary", "r²SCAN": -0.38, "PBEsol": -0.24, "RPBE": -0.31}, {"member": "Σ5 (210)[001] symmetric tilt boundary", "r²SCAN": -0.42, "PBEsol": -0.33, "RPBE": -0.4}], "agreement": {"margin": 0.05, "all methods": {"on_each_member's_sign": {"agree": 5, "disagree": 0, "too_close_to_tell": 2}, "on_each_pair's_order": {"agree": 17, "disagree": 0, "too_close_to_tell": 4}}, "PBEsol against r²SCAN": {"on_each_member's_sign": {"agree": 5, "disagree": 0, "too_close_to_tell": 2}, "on_each_pair's_order": {"agree": 17, "disagree": 0, "too_close_to_tell": 4}, "mean_difference": 0.0943, "mean_absolute_difference_as_percent_of_the_mean_size": 30.3, "mean_absolute_difference_in_changes_between_members_as_percent_of_their_mean_size": 33.0}, "RPBE against r²SCAN": {"on_each_member's_sign": {"agree": 6, "disagree": 0, "too_close_to_tell": 1}, "on_each_pair's_order": {"agree": 17, "disagree": 0, "too_close_to_tell": 4}, "mean_difference": 0.0586, "mean_absolute_difference_as_percent_of_the_mean_size": 16.3, "mean_absolute_difference_in_changes_between_members_as_percent_of_their_mean_size": 22.1}}}, {"quantity": "activation energy of that mover's dilute flux in the easiest direction less the perfect crystal's, in eV (with the segregation energy counted)", "methods_and_checks": ["r²SCAN forms and saddles in the DFT code, from a learned potential's search, with the other methods as single points on those structures, scaled to their own lattices. They're at 0 K, with one defect in a small periodic cell. Each activation energy counts from the lowest state in its own cell, so a boundary that binds the mover can have a higher one than the crystal and still carry more. H, B, C, N and O were made to travel only as interstitials. This sort missed its lab check, of activation energies in metals. Differences between guests in one metal were off by 0.41 eV, or 148% of their measured size. Differences between metals' self-diffusion were off by 0.50 eV, or 54% of their measured size. Most guests' measurements are of the triple product, which includes segregation, and were compared with the route's top over the guest in the perfect crystal. The median of three of our higher-energy boundaries stood for a polycrystal. Each was taken in its easiest direction, though a real polycrystal needs the harder ones too."], "members": [{"member": "Σ3 (111)[1-10] symmetric tilt boundary", "r²SCAN": -0.08, "PBEsol": -0.1, "RPBE": -0.09}, {"member": "Σ11 (113)[1-10] symmetric tilt boundary", "r²SCAN": -0.49, "PBEsol": -0.41, "RPBE": -0.39}, {"member": "Σ3 (112)[1-10] symmetric tilt boundary", "r²SCAN": -1.18, "PBEsol": -0.95, "RPBE": -0.96}, {"member": "Σ9 (221)[1-10] symmetric tilt boundary", "r²SCAN": -1.12, "PBEsol": -0.92, "RPBE": -0.92}, {"member": "Σ19 (331)[1-10] symmetric tilt boundary", "r²SCAN": -1.21, "PBEsol": -0.99, "RPBE": -0.99}, {"member": "Σ5 (310)[001] symmetric tilt boundary", "r²SCAN": -1.11, "PBEsol": -0.8, "RPBE": -0.88}, {"member": "Σ5 (210)[001] symmetric tilt boundary", "r²SCAN": -1.2, "PBEsol": -0.98, "RPBE": -1.03}], "agreement": {"margin": 0.05, "all methods": {"on_each_member's_sign": {"agree": 7, "disagree": 0}, "on_each_pair's_order": {"agree": 16, "disagree": 0, "too_close_to_tell": 5}}, "PBEsol against r²SCAN": {"on_each_member's_sign": {"agree": 7, "disagree": 0}, "on_each_pair's_order": {"agree": 16, "disagree": 0, "too_close_to_tell": 5}, "mean_difference": 0.177, "mean_absolute_difference_as_percent_of_the_mean_size": 20.0, "mean_absolute_difference_in_changes_between_members_as_percent_of_their_mean_size": 26.8}, "RPBE against r²SCAN": {"on_each_member's_sign": {"agree": 7, "disagree": 0}, "on_each_pair's_order": {"agree": 16, "disagree": 0, "too_close_to_tell": 5}, "mean_difference": 0.161, "mean_absolute_difference_as_percent_of_the_mean_size": 18.0, "mean_absolute_difference_in_changes_between_members_as_percent_of_their_mean_size": 20.7}}}]}